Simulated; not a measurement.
{"series": "The size of a vacancy of N in crystals with a gap, at the charge -1", "what_changes": "the host", "about": "These values are gathered from the members' own records, and the series may have further members that aren't given here. A pair of members is compared in the methods that have both. The methods disagree on it if two put it in opposite orders, each by more than any stated margin, and it's otherwise too close to tell if one is within that margin. Signs are counted likewise. A percentage is null where the mean size is within the margin. Agreement between methods doesn't show that they're right.", "quantities": [{"quantity": "the relaxation volume with the Fermi level tied to the valence band's edge, in Å³", "methods_and_checks": ["Plane-wave PAW DFT, from supercells' stresses, with each method on its own lattice. Against measurements, and as a share of their mean size, HSE06 missed the volumes of 12 dopants in Si, Ge, GaAs and diamond by 20% on average, the pressure shifts of 16 levels in Si, Ge, GaAs and InP by 19%, and the traceless dipoles of 6 defects in Si and diamond by 26%, with every clear sign right. Most of those levels' shifts are largely the band's own. No other host was checked, and so no oxide or nitride."], "members": [{"member": "orthorhombic Si2N2O", "HSE06": -0.7, "DD-r²SCAN": -0.5, "r²SCAN": 0.2}, {"member": "wurtzite AlN", "HSE06": 1.4, "DD-r²SCAN": 1.4, "r²SCAN": 1.2}, {"member": "zinc-blende BN", "HSE06": -1.1, "DD-r²SCAN": -0.9, "r²SCAN": -0.9}, {"member": "β-Si3N4", "HSE06": -2.9, "DD-r²SCAN": -2.8, "r²SCAN": -2.6}], "agreement": {"margin": 0.7, "all methods": {"on_each_member's_sign": {"agree": 3, "disagree": 0, "too_close_to_tell": 1}, "on_each_pair's_order": {"agree": 5, "disagree": 0, "too_close_to_tell": 1}}, "DD-r²SCAN against HSE06": {"on_each_member's_sign": {"agree": 3, "disagree": 0, "too_close_to_tell": 1}, "on_each_pair's_order": {"agree": 5, "disagree": 0, "too_close_to_tell": 1}, "mean_difference": 0.125, "mean_absolute_difference_as_percent_of_the_mean_size": 8.2, "mean_absolute_difference_in_changes_between_members_as_percent_of_their_mean_size": 5.3}, "r²SCAN against HSE06": {"on_each_member's_sign": {"agree": 3, "disagree": 0, "too_close_to_tell": 1}, "on_each_pair's_order": {"agree": 5, "disagree": 0, "too_close_to_tell": 1}, "mean_difference": 0.3, "mean_absolute_difference_as_percent_of_the_mean_size": 26.2, "mean_absolute_difference_in_changes_between_members_as_percent_of_their_mean_size": 25.6}}}]}